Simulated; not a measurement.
{"formula": "Ra2ZrTiO6", "space_group": "Fm-3m", "property": "Bader charges", "method": {"name": "r²SCAN, with Bader's analysis of the density", "program": "our DFT code", "known_error": "In our tests on over 100 crystals, our DFT code's and VASP's mean charges of an element differed by 0.01 e in the median, and by about 0.3 e at most, in perchlorates, where our DFT code's match a calculation with all the electrons."}, "notes": ["A Bader charge is not an oxidation state: in a salt it's usually smaller, and in an alloy it also counts how the atoms share the space.", "Our own script averages the atoms' charges, and gives any maximum of the density on a bond between two like atoms of a non-metal or metalloid to those atoms.", "The values leave out spin–orbit coupling.", "The remaining notes are on the crystal's structure and ground state.", "Nearly all the compounds of Ra from which the hull is built are copies of like elements' compounds, so a missing competing phase is likelier than usual.", "The gap in r²SCAN is typically 20 to 30% too narrow, by our tests.", "With spin–orbit coupling a gap in r²SCAN is usually too narrow, so it needn't be nearer the real one than the gap without."], "structure": {"cell": {"a": 8.286}, "sites": [["Ra", "8c", 0.25, 0.25, 0.25], ["Zr", "4a", 0, 0, 0], ["Ti", "4b", 0.5, 0.5, 0.5], ["O", "24e", 0.2572, 0, 0]], "relaxed_in": "r²SCAN", "starting_structure": "a guess, made by putting other elements into another crystal's structure, with its cell estimated from like compounds, by learned potentials and a fit to DFT's volumes"}, "values": {"mean_charges_e": {"Ra": 1.61, "Zr": 2.61, "Ti": 2.34, "O": -1.36}, "mean_basin_volumes_Å3": {"Ra": 23.6, "Zr": 10.1, "Ti": 7.1, "O": 13.0}}, "ground_state": {"method": "r²SCAN", "program": "our DFT code", "energy_above_hull_meV_per_atom": 9, "magnetic_order": "none"}, "run_times": {"this_property": ["Our DFT code, r²SCAN single point with Bader charges (10 atoms, 7×7×7 k-mesh): 18 s on 4 vCPUs (Intel Xeon)."]}}